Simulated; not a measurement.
{"formula": "BaLaSb2Te6", "space_group": "P2_1/c", "property": "effective masses", "method": {"name": "r²SCAN+rVV10 without spin–orbit coupling or phonons, as the bare bands' conductivity masses, averaged over each edge's carriers at 300 K", "program": "The DFT code and BoltzTraP2 26.3.1"}, "notes": ["A carrier's mass is the harmonic mean over directions.", "The distance to the next band is the least at one k-point, among the states within 0.1 eV of the edge.", "Spin–orbit coupling on its heavy atoms can change the masses markedly.", "Spin–orbit coupling splits a degenerate valence top, and can make the holes' density-of-states mass lighter.", "Coordinates of k are in the reciprocal axes of the conventional cell.", "The remaining notes are on the crystal's structure and ground state.", "Without spin–orbit coupling, a narrow gap in r²SCAN+rVV10 of a compound of Sb, Te, Hg or Tl can be too wide as well as too narrow."], "caution": "Some of these results are doubtful; see the notes after them.", "values": {"electron_mass_mₑ": 0.21, "electron_masses_by_direction_mₑ": {"at 31° from the normal to the bc plane": 0.078, "at 17° from [10−1]": 0.74, "along b": 14}, "electron_density_of_states_mass_mₑ": 0.94, "effective_density_of_conduction_states_at_300_K_per_cm3": 2.3e+19, "conduction_bottom_at": "near k = (0.01, 0.06, 0.38)", "distance_to_the_next_conduction_band_eV": 0.0, "hole_mass_mₑ": 0.39, "hole_masses_by_direction_mₑ": {"at 17° from [10−1]": 0.14, "along b": 2.2, "at 31° from the normal to the bc plane": 2.9}, "hole_density_of_states_mass_mₑ": 1.5, "effective_density_of_valence_states_at_300_K_per_cm3": 4.6e+19, "valence_top_at": "zone-boundary point k = (0.5, 0.5, 0)", "distance_to_the_next_valence_band_eV": 0.0}, "structure": {"cell": {"a": 4.568, "b": 16.243, "c": 18.278, "beta": 92.72}, "sites": [["Ba", "4e", 0.2441, 0.2131, 0.3303], ["La", "4e", 0.2212, 0.1291, 0.5928], ["Sb", "4e", 0.2173, 0.6208, 0.472], ["Sb", "4e", 0.2424, 0.5214, 0.6957], ["Te", "4e", 0.1899, 0.5355, 0.2051], ["Te", "4e", 0.2153, 0.0787, 0.9126], ["Te", "4e", 0.262, 0.1645, 0.1303], ["Te", "4e", 0.2642, 0.7115, 0.0206], ["Te", "4e", 0.2675, 0.6751, 0.7786], ["Te", "4e", 0.3022, 0.0163, 0.4365]], "relaxed_in": "r²SCAN+rVV10", "starting_structure": "a guess, made by putting other elements into another crystal's structure, and relaxing or resizing it with learned potentials"}, "ground_state": {"method": "r²SCAN+rVV10", "program": "dft", "energy_above_hull_meV_per_atom": 0, "magnetic_order": "none"}, "notes_on_the_results": {"notes": ["Two bands meet at the valence top, to within 5 meV.", "The gap of these bands, 0.20 eV, is well under HSE06's with spin–orbit coupling, 0.38, so a light band's mass is probably too light."], "on_the_method": {"known_error": "These bands' gap is far from HSE06's, which our tests don't cover, and a light band's mass can then be off by a factor of two or more."}}, "run_times": {"this_property": ["r²SCAN+rVV10 single point with band energies, 7 runs (40 atoms, 16 k-points): from 47 s (bands at 2 k-points) to 7.2 min (bands at 252 k-points) on 16 vCPUs, summing to 25 min.", "BoltzTraP2, band interpolation and Boltzmann transport (40 atoms, 7 bands, 621 irreducible k-points): 11 s on 4 vCPUs (AMD EPYC).", "Together these used 6.8 vCPU-hours."]}}